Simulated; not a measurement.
{"series": "Adsorption of the chlorosilanes on Si(100)-(2×1), with one Cl on each dimer atom", "what_changes": "the number of Cl", "about": "These values are gathered from the members' own records, and the series may have further members that aren't given here. A pair of members is compared in the methods that have both. The methods disagree on it if two put it in opposite orders, each by more than any stated margin, and it's otherwise too close to tell if one is within that margin. Signs are counted likewise. A percentage is null where the mean size is within the margin. Agreement between methods doesn't show that they're right.", "quantities": [{"quantity": "adsorption energy, in eV", "methods_and_checks": ["Plane-wave PAW DFT, with one adsorbate in a periodic slab's cell. A learned potential proposed the poses, r²SCAN+rVV10 relaxed the best, and the other functionals took its lowest structure, which they relaxed again on metals and left as it was elsewhere, so another form may be lower in them. Each value is for the lowest structure found in which the adsorbate stays whole, counted from the clean slab and the free adsorbate, and is negative for binding. A member that reacted in every start, or in effect in its lowest structure, is missing. Reactions weren't searched for and no barrier was calculated, so a member with no remark on a lower product may be only metastable too. Members can also differ in their cell, as each one's coverage shows, and unlike surfaces in their slab's thickness and in how fully they're ended."], "members": [{"member": "SiH4", "note": "0.8 per nm²; no bond to the surface; its class is unchecked against measurements", "r²SCAN+rVV10": -0.13, "rev-vdW-DF2": -0.13, "RPBE-D3": -0.14, "HSE06-D3": -0.18, "ωB97M-V": -0.16}, {"member": "SiH3Cl", "note": "0.8 per nm²; no bond to the surface; its class is unchecked against measurements", "r²SCAN+rVV10": -0.2, "rev-vdW-DF2": -0.19, "RPBE-D3": -0.19, "HSE06-D3": -0.25, "ωB97M-V": -0.23}, {"member": "SiH2Cl2", "note": "0.8 per nm²; no bond to the surface; its class is unchecked against measurements", "r²SCAN+rVV10": -0.24, "rev-vdW-DF2": -0.22, "RPBE-D3": -0.23, "HSE06-D3": -0.31, "ωB97M-V": -0.28}, {"member": "SiHCl3", "note": "0.8 per nm²; no bond to the surface; its class is unchecked against measurements", "r²SCAN+rVV10": -0.27, "rev-vdW-DF2": -0.24, "RPBE-D3": -0.24, "HSE06-D3": -0.33, "ωB97M-V": -0.31}, {"member": "SiCl4", "note": "0.8 per nm²; no bond to the surface; its class is unchecked against measurements", "r²SCAN+rVV10": -0.28, "rev-vdW-DF2": -0.26, "RPBE-D3": -0.25, "HSE06-D3": -0.36, "ωB97M-V": -0.32}], "agreement": {"margin": 0.05, "all methods": {"on_each_member's_sign": {"agree": 5, "disagree": 0}, "on_each_pair's_order": {"agree": 4, "disagree": 0, "too_close_to_tell": 6}}, "rev-vdW-DF2 against r²SCAN+rVV10": {"on_each_member's_sign": {"agree": 5, "disagree": 0}, "on_each_pair's_order": {"agree": 5, "disagree": 0, "too_close_to_tell": 5}, "mean_difference": 0.016, "mean_absolute_difference_as_percent_of_the_mean_size": 7.1, "mean_absolute_difference_in_changes_between_members_as_percent_of_their_mean_size": 18.9}, "RPBE-D3 against r²SCAN+rVV10": {"on_each_member's_sign": {"agree": 5, "disagree": 0}, "on_each_pair's_order": {"agree": 4, "disagree": 0, "too_close_to_tell": 6}, "mean_difference": 0.014, "mean_absolute_difference_as_percent_of_the_mean_size": 8.0, "mean_absolute_difference_in_changes_between_members_as_percent_of_their_mean_size": 27.0}, "HSE06-D3 against r²SCAN+rVV10": {"on_each_member's_sign": {"agree": 5, "disagree": 0}, "on_each_pair's_order": {"agree": 6, "disagree": 0, "too_close_to_tell": 4}, "mean_difference": -0.062, "mean_absolute_difference_as_percent_of_the_mean_size": 27.7, "mean_absolute_difference_in_changes_between_members_as_percent_of_their_mean_size": 21.6}, "ωB97M-V against r²SCAN+rVV10": {"on_each_member's_sign": {"agree": 5, "disagree": 0}, "on_each_pair's_order": {"agree": 6, "disagree": 0, "too_close_to_tell": 4}, "mean_difference": -0.036, "mean_absolute_difference_as_percent_of_the_mean_size": 16.1, "mean_absolute_difference_in_changes_between_members_as_percent_of_their_mean_size": 8.1}}}]}